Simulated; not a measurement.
{"formula": "Ta3S5", "space_group": "P1", "property": "a calculation that gave no result", "of": {"calculation": "the study of a defect", "settings": {"put": "vacancy", "on": "S", "light": true}}, "method": {"name": "the study of a defect, for the crystal as relaxed in r²SCAN", "program": "dft"}, "caution": "The crystal's structure or ground state is in some doubt; see the notes after the results.", "structure": {"cell": {"a": 7.875, "b": 8.832, "c": 9.192, "alpha": 93.97, "beta": 95.14, "gamma": 113.4}, "sites": [["Ta", "1a", 0, 0, 0], ["Ta", "1a", 0.0306, 0.8968, 0.5038], ["Ta", "1a", 0.1412, 0.3086, 0.6042], ["Ta", "1a", 0.233, 0.7051, 0.703], ["Ta", "1a", 0.3391, 0.1039, 0.8016], ["Ta", "1a", 0.4346, 0.5026, 0.8957], ["Ta", "1a", 0.544, 0.908, 0.0031], ["Ta", "1a", 0.5924, 0.3949, 0.5974], ["Ta", "1a", 0.6381, 0.303, 0.1068], ["Ta", "1a", 0.7394, 0.7068, 0.2016], ["Ta", "1a", 0.8385, 0.1032, 0.3004], ["Ta", "1a", 0.9357, 0.5042, 0.4033], ["S", "1a", 0.0038, 0.0539, 0.7336], ["S", "1a", 0.0452, 0.9534, 0.249], ["S", "1a", 0.1065, 0.4529, 0.8319], ["S", "1a", 0.1321, 0.3565, 0.3424], ["S", "1a", 0.2078, 0.8539, 0.9343], ["S", "1a", 0.2295, 0.7528, 0.4433], ["S", "1a", 0.3038, 0.2536, 0.0315], ["S", "1a", 0.3251, 0.1427, 0.5354], ["S", "1a", 0.4119, 0.6562, 0.1267], ["S", "1a", 0.431, 0.5672, 0.6347], ["S", "1a", 0.5085, 0.0504, 0.2313], ["S", "1a", 0.5318, 0.9544, 0.7408], ["S", "1a", 0.6016, 0.4526, 0.3321], ["S", "1a", 0.6411, 0.354, 0.8483], ["S", "1a", 0.704, 0.8527, 0.4275], ["S", "1a", 0.7321, 0.7473, 0.9325], ["S", "1a", 0.8046, 0.2512, 0.5308], ["S", "1a", 0.8382, 0.1702, 0.0401], ["S", "1a", 0.8986, 0.6492, 0.6347], ["S", "1a", 0.933, 0.5556, 0.1444]], "relaxed_in": "r²SCAN", "starting_structure": "a guess, made by putting other elements into another crystal's structure, and relaxing or resizing it with learned potentials"}, "ground_state": {"method": "r²SCAN", "program": "dft", "energy_above_hull_meV_per_atom": 0, "magnetic_order": "none"}, "notes_on_the_results": {"notes": ["The crystal has no gap in HSE06, so its defects have no levels.", "The remaining notes are on the crystal's structure and ground state.", "The ground state's bands, in r²SCAN, touch or overlap only slightly, and that functional can close a real gap."]}, "run_times": {"this_calculation": ["r²SCAN single point (32 atoms, 3×3×3 k-mesh): 16 s on 16 vCPUs (AMD EPYC).", "HSE06 single point with band energies (32 atoms, 24 k-points, bands at 5 k-points): 8.6 min on 32 vCPUs (AMD EPYC).", "HSE06 single point (32 atoms, 24 k-points): 5.5 min on 32 vCPUs (AMD EPYC).", "Together these used 7.6 vCPU-hours."]}}